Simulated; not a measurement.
{"formula": "Ra4GdIr3O12", "space_group": "R-3m", "property": "orbital make-up of the electronic states", "method": {"name": "r²SCAN, with Löwdin's projections of the states", "program": "our DFT code", "known_error": "In our tests on 61 crystals, our DFT code and VASP agreed within 0.05 eV on a centre and 1 point on a share nine times in ten, but another choice of orbitals often changes a share by 10 to 60% of itself, and typically moves a centre by 0.1 eV, or by 0.3 for an early metal's d and 0.7 for a metal's p."}, "notes": ["Our DFT code projects the states on free atoms' orbitals, made orthogonal by Löwdin's method, and our own script averages over energy, so counts and shares are approximate.", "A shell's centre is the mean energy of the middle 80% of its filled states, over all its element's atoms, and its marks are the means around their 10% and 90% points. Its count includes its share of the bonds, so a formally empty shell has one too.", "What a shell has below the lowest energy that is counted, as in the 2s bands of N, O and F, is left out, so its count can be short.", "r²SCAN puts Gd's filled 4f states about 3 eV too high, and its empty ones too low.", "Energies are from the Fermi level, and states are counted down to −12 eV. A shell may have gaps between its marks, so its centre is a mean and needn't be a level. Weight in a distant band can pull a mark far out, and the centre too.", "Densities of states are of both spins, and are converged to about 5%, except beside narrow peaks and in dips. Those at the Fermi level are averaged over about 0.1 eV, so beside a steep edge they take in its tail.", "The rest of the states lies in shells that aren't named, such as most elements' outer s, or in no orbital, as between the atoms. Most metals' empty p shells aren't projected on, so their neighbours' counts and shares take in part of that weight.", "The empty d shell of Ra is projected on for the shares, and not for the counts.", "The d shells of Ra and Gd are wide enough to take in part of the neighbours' states, so their weight in the filled states and at the Fermi level can be too high.", "These states are calculated without spin–orbit coupling, which would split Gd 4f and Ir 5d.", "The remaining notes are on the crystal's structure and ground state.", "Nearly all the compounds of Ra from which the hull is built are copies of like elements' compounds, so a missing competing phase is likelier than usual.", "The ground state's band edges weren't searched for again with spin–orbit coupling, so its gap with that may be too wide. The ground state's two gaps alone don't show whether spin–orbit coupling has inverted the bands.", "Without a U, r²SCAN can turn an insulating oxide or halide with moments into a metal.", "The magnetic orders were compared without spin–orbit coupling, which is strong on Ir, and can change which is lowest.", "r²SCAN can give a metal moments that are too large, or that the real one lacks, and can choose the wrong order."], "structure": {"cell": {"a": 5.996, "c": 29.537}, "sites": [["Ra", "6c", 0, 0, 0.1291], ["Ra", "6c", 0, 0, 0.2864], ["Gd", "3a", 0, 0, 0], ["Ir", "3b", 0, 0, 0.5], ["Ir", "6c", 0, 0, 0.4141], ["O", "18h", 0.1537, 0.8463, 0.4576], ["O", "18h", 0.1556, 0.8444, 0.6231]], "relaxed_in": "r²SCAN", "starting_structure": "a guess, made by putting other elements into another crystal's structure, with its cell estimated from like compounds, by learned potentials and a fit to DFT's volumes"}, "values": {"filled_shells": {"Gd 5d": {"electrons_per_atom": 1.5, "centre_eV": -4.02, "lower_mark_eV": -8.2, "upper_mark_eV": -1.2}, "Gd 4f": {"electrons_per_atom": 7.1, "centre_eV": -3.32, "lower_mark_eV": -3.9, "upper_mark_eV": -2.6}, "Ir 5d": {"electrons_per_atom": 6.6, "centre_eV": -4.17, "lower_mark_eV": -7.0, "upper_mark_eV": -0.5}, "O 2p": {"electrons_per_atom": 5.0, "centre_eV": -3.8, "lower_mark_eV": -6.5, "upper_mark_eV": -1.5}}, "states_at_the_fermi_level_per_eV_per_atom": 0.35, "mean_states_per_eV_per_atom_in_ranges_from_the_fermi_level": {"−1.5 to 0 eV": 0.4, "−0.3 to 0 eV": 0.37, "0 to 0.3 eV": 0.33, "0 to 1.5 eV": 0.13}, "shares_at_the_fermi_level_percent": {"Ir 5d": 51, "O 2p": 42, "Ra 6d": 3, "Gd 5d": 1, "the rest": 3}, "states_at_the_fermi_level_per_eV_per_atom_of_its_element": {"Ra 6d": 0.06, "Gd 5d": 0.059, "Gd 4f": 0.031, "Ir 5d": 1.19, "O 2p": 0.24}}, "ground_state": {"method": "r²SCAN", "program": "our DFT code", "energy_above_hull_meV_per_atom": 0, "magnetic_order": "antiferromagnetic"}, "notes_on_the_results": {"notes": ["Within 1.5 eV of the Fermi level the density of states, per eV and atom and averaged over about 0.1 eV, is highest (0.69) at −0.50 eV. It stays above half of that from −1.23 to +0.13 eV. Within 1.5 eV of the Fermi level it is lowest (0.000) at the upper end of that range.", "The remaining notes are on the crystal's structure and ground state.", "The crystal's relaxation began in space group C2/m with 20 atoms in the primitive cell, and ended within 0.03 Å of the higher symmetry of space group R-3m.", "The ground state's Fermi level lies about 0.3 eV below a gap of about 0.4 eV, with 4 holes between them for every 40 atoms."]}, "run_times": {"this_property": ["Our DFT code, r²SCAN single point with density of states, 2 runs (40 atoms, 7×7×7 k-mesh, 13×13×13 k-mesh for the density of states, spin-polarised): 74 min to 2.0 h each on 16 vCPUs (Intel Xeon).", "Of these, the runs added for the analysis of the shells (methods run: r²SCAN) used 20 vCPU-hours.", "Of these, the runs added for the analysis of the Fermi level (methods run: r²SCAN) used 31 vCPU-hours.", "A calculation may also rest on runs that weren't added for it."]}}